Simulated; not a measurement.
{"material": "I4₁/amd GdVO₄(100) on I-42d ZnSnSb₂(101)", "family": "junctions of semiconductors and insulators", "design": {"substrate": "ZnSnSb2", "film": "GdVO4", "fit": 1}, "method": "One abrupt interface between two stoichiometric slabs in vacuum, at 0 K, with the film strained to the substrate. Indices are on the axes of each space group's standard setting. Each crystal was relaxed beforehand in r²SCAN+rVV10 in VASP. The learned potential PET-MAD ranked its faces and endings, and with D3 chose the arrangement, and but for magnetic metals and some other magnets set the film's thinning and inner displacements and each slab's far face, which DFT holds as they are. r²SCAN+rVV10 in our DFT code (PAW, 480 eV, dipole correction) relaxed up to 6 Å on each side of the interface, and the same atoms of each slab alone, for up to three pairs of endings. The values are those of the pair with the highest work of separation less the cost of its two cuts, which is the potential's less what the bare slabs gain in DFT. Band edges are those of the unstrained bulk crystals in HSE06, plus any spin–orbit shift from r²SCAN in VASP, lined up by the atoms' potentials in each slab's middle, and followed to the interface along any field there.", "check_against_measurements": {"summary": "The valence offsets were compared with published measurements on 103 pairs, whatever face was measured, and the conduction offsets on 40, many of them derived from measured gaps. They were 0.91 and 0.93 eV off (root mean square). Half of the valence offsets were within 0.38 eV, but 19 missed by over 1 eV, and the worst by 3.9 eV. Sorted afterwards, those with a face that is said to be made neutral by a partly filled plane, or with a warning of a field, did no better than predicting no change, and those with a gap of over 6 eV were about 1.2 eV off. The work and the dipole are unchecked. About a fifth of the library was added after this comparison: most of its magnets, ordered alloys and semimetals, every crystal of over 24 atoms, and those with Pr, Nd or a noble gas.", "properties": {"valence offset": {"bar": "missed, with a mean error in a change of 0.92 eV, against a bar of 0.35 and 1.76 for predicting no change", "least_change_taken_as_resolved": "0.95 eV"}, "conduction offset": {"bar": "missed, with a mean error in a change of 0.70 eV, against a bar of 0.35 and 1.42 for predicting no change", "least_change_taken_as_resolved": "0.95 eV"}}}, "known_limit": "Where our DFT code holds a lanthanide's 4f shell in the core, it uses pslibrary's PAW files with an added f projector. That projector was set by agreement with VASP, so a repeat in VASP isn't wholly independent. Our DFT code often warns that a k-mesh, which is shifted off Γ, lacks the crystal's symmetry. For 107 bulk crystals with that warning, the HSE06 gaps were within 0.1 eV of VASP's. Its effect on the slabs is untested.", "warnings": ["The 4f electrons of Gd are held in the core, as for a trivalent atom, by pslibrary's PAW files with an added f projector that was set by agreement with VASP.", "Nothing tests how far the two crystals would react in time, or whether this interface could be grown. Other faces, endings or oxygen contents can give very different values."], "caution": "Some of these results are doubtful; see the notes after them.", "substrate": {"formula": "ZnSnSb2", "space_group": "I-42d", "lattice_lengths_A": [6.287, 6.287, 12.616], "face": "(101)", "cells_in_the_ending": 2, "outer_planes_before_relaxing": "Zn, Sb at 0.7 Å, Zn at 1.4 Å, Sb₂ at 2.0 Å", "on_the_relaxed_bare_face": "each element's outermost atom lies at a depth of 0.0 Å for Sb, 0.7 Å for Zn and 2.3 Å for Sn", "hse06_gap_eV": 0.36, "r2scan_rvv10_gap_without_spin_orbit_coupling_eV": 0.23, "spin_orbit_coupling_included": true, "bare_ionisation_energy_eV": 4.51, "bare_electron_affinity_eV": 4.15}, "film": {"formula": "GdVO4", "space_group": "I4_1/amd", "lattice_lengths_A": [7.159, 7.159, 6.317], "face": "(100)", "cells_in_the_ending": 1, "outer_planes_before_relaxing": "O₂, Gd₂V₂O₄ at 1.3 Å, O₂ at 2.6 Å", "on_the_relaxed_bare_face": "each element's outermost atom lies at a depth of 0.0 Å for O, 1.2 Å for V and 1.3 Å for Gd", "note": "The lattice lengths are the unstrained crystal's, and the bare levels the strained film's.", "hse06_gap_eV": 4.46, "r2scan_rvv10_gap_without_spin_orbit_coupling_eV": 3.31, "spin_orbit_coupling_included": true, "bare_ionisation_energy_eV": 8.64, "bare_electron_affinity_eV": 4.18}, "fit": "2 cells of GdVO₄(100) on 2 of ZnSnSb₂(101), with [001] along [010], in 88.6 Å² and 208 atoms; the film is strained by −0.5% and −1.6% in the plane and +0.7% along its normal", "values": {"valence_offset_eV": -4.11, "conduction_offset_eV": -0.02, "work_of_separation_J_per_m2": 0.43, "shortest_distance_across_A": 2.04, "interface_dipole_eV": 0.01, "alignment": "between types I and II, as the two conduction edges are nearly level"}, "standard_errors": {"valence_offset_eV": 0.2, "conduction_offset_eV": 0.2, "interface_dipole_eV": 0.2}, "definitions": {"valence_offset_eV": "The film's valence edge less the substrate's.", "conduction_offset_eV": "The film's conduction edge less the substrate's.", "work_of_separation_J_per_m2": "The energy to part the interface into two relaxed slabs, with the film still strained.", "shortest_distance_across_A": "The shortest distance between an atom of the substrate and one of the film.", "interface_dipole_eV": "How far joining raises the film's levels against the substrate's, from where a common vacuum level puts them.", "standard_errors": "Rough allowances for tied endings, a field in a slab, charge in r²SCAN's bands or a semimetal's gap on the k-mesh. They aren't statistical, and leave out the method's own error."}, "search": ["the learned potential PET-MAD, with D3's dispersion, relaxed 32 placings of 2 pairs of endings, and has a work of separation of 0.47 J/m² for this one", "ZnSnSb₂(101) is made neutral by a partly filled outer plane, and ends, before relaxing and in 2 cells of its face, in Zn, Sb at 0.7 Å, Zn at 1.4 Å, Sb₂ at 2.0 Å", "GdVO₄ ends, before relaxing and in one cell of its face, in O₂, Gd₂V₂O₄ at 1.3 Å, O₂ at 2.6 Å", "the potential has no spin, and was given Y in place of Gd"], "other_endings": ["in the same DFT with ZnSnSb₂ ending in Sb, Zn₂ at 0.7 Å, Sb₂ at 1.3 Å, Sn₂ at 2.1 Å, which ranks 0.03 J/m² behind: valence offset −4.24 eV, conduction offset −0.14 eV, dipole +0.06 eV and work of separation 0.47 J/m², with a bare ionisation energy of 4.35 eV for ZnSnSb₂ and O–Zn nearest across (its joined cell's furthest atom, of Zn, moved 2.36 Å; less sure, for charge in r²SCAN's own bands, a rearranged joined cell, a rearranged bare slab and the start of a reaction or of mixing)"], "bonding": "shortest distance across 2.04 Å (O–Zn, the film's atom first); contacts within 1.17 times their covalent radii and 0.7 Å of both atoms' shortest: O–Zn 2.3 per nm² at 2.04–2.07 Å, Gd–Sb 2.3 per nm² at 3.24–3.65 Å", "structure": {"cell_A": [[6.287, 0.0, 0.0], [0.0, 14.096, 0.0], [0.0, 0.0, 57.6]], "symbols": "Zn Sb Zn Sb Sb Sn Sn Sb Sb Sn Sn Sb Sb Zn Zn Sb Sb Zn Zn Sb Sb Sn Sn Sb Sb Sn Sn Sb Sb Zn Zn Sb Sb Zn Zn Sb Sb Sn Sn Sb Sb Sn Sn Sb Sb Zn Zn Sb Sb Zn Zn Sb Sb Sn Sn Sb Sb Sn Sn Sb Sb Zn Sb Zn O O Gd Gd V V O O O O O O O O Gd Gd V V O O O O O O O O Gd Gd V V O O O O O O O O Gd Gd V V O O O O O O O O Gd Gd V V O O O O O O O O Gd Gd V V O O O O O O O O Gd Gd V V O O O O O O O O Gd Gd V V O O O O O O O O Gd Gd V V O O O O O O O O Gd Gd V V O O O O O O O O Gd Gd V V O O O O O O O O Gd Gd V V O O O O O O", "substrate_atoms": 64, "positions_from_the_learned_potential_A": [[3.09, 10.64, 7.31], [1.28, 12.25, 6.61], [2.6, 14.03, 8.0], [1.39, 2.27, 7.98], [4.85, 8.98, 8.1], [2.8, 4.18, 9.44], [6.27, 11.3, 8.94], [4.53, 13.42, 9.68], [1.31, 6.49, 9.38], [6.28, 1.44, 10.3], [3.13, 8.46, 10.31], [4.81, 3.67, 11.27], [1.58, 10.67, 11.2], [0.1, 5.78, 11.65], [3.12, 12.71, 11.76], [1.74, 0.75, 12.44], [4.88, 7.8, 12.44], [3.14, 2.86, 13.14], [0.0, 9.91, 13.14], [1.57, 4.9, 13.69], [4.72, 11.95, 13.69], [3.14, 7.08, 14.55], [0.0, 0.04, 14.55], [4.55, 2.15, 15.25], [1.4, 9.2, 15.25], [0.0, 4.26, 15.95], [3.14, 11.31, 15.95], [4.72, 6.45, 16.81], [1.57, 13.5, 16.81], [0.0, 8.49, 17.36], [3.14, 1.44, 17.36], [1.74, 3.55, 18.06], [4.88, 10.6, 18.06], [3.14, 5.66, 18.77], [0.0, 12.71, 18.77], [1.57, 7.7, 19.32], [4.72, 0.65, 19.32], [3.14, 9.89, 20.17], [0.0, 2.84, 20.17], [4.55, 4.95, 20.88], [1.4, 12.0, 20.88], [0.0, 7.07, 21.58], [3.14, 0.02, 21.58], [4.72, 9.25, 22.43], [1.57, 2.21, 22.43], [0.0, 11.29, 22.99], [3.14, 4.24, 22.99], [1.75, 6.38, 23.66], [4.84, 13.36, 23.72], [3.24, 8.4, 24.49], [6.28, 1.36, 24.38], [1.66, 10.51, 24.91], [4.78, 3.45, 24.82], [3.16, 12.71, 25.93], [6.27, 5.68, 25.75], [4.45, 7.63, 26.72], [1.32, 0.67, 26.52], [5.95, 9.97, 26.76], [3.06, 2.87, 26.95], [4.59, 11.88, 28.26], [1.81, 5.25, 27.82], [6.09, 14.09, 28.61], [4.5, 2.05, 29.12], [0.29, 3.53, 28.96], [3.71, 10.21, 50.99], [4.47, 13.74, 50.99], [0.13, 13.73, 49.67], [1.76, 10.21, 49.67], [4.86, 10.21, 49.81], [3.32, 13.73, 49.8], [6.01, 11.51, 49.87], [2.18, 12.44, 49.86], [6.01, 8.92, 49.86], [2.17, 7.98, 49.86], [4.37, 13.73, 48.42], [3.81, 10.21, 48.42], [0.63, 13.73, 47.49], [1.27, 10.21, 47.49], [3.32, 10.21, 46.19], [4.86, 13.74, 46.19], [1.73, 13.74, 46.18], [0.17, 10.21, 46.18], [2.82, 7.99, 46.17], [5.36, 8.91, 46.17], [2.82, 12.43, 46.16], [5.36, 11.51, 46.17], [1.25, 10.21, 44.88], [0.64, 6.69, 44.88], [3.78, 10.21, 43.92], [4.4, 13.74, 43.92], [0.17, 13.74, 42.6], [1.72, 10.21, 42.6], [4.86, 10.21, 42.6], [3.32, 13.74, 42.6], [5.96, 11.51, 42.6], [2.22, 12.44, 42.6], [5.96, 8.91, 42.59], [2.21, 7.99, 42.6], [4.4, 13.74, 41.27], [3.78, 10.21, 41.27], [0.64, 13.73, 40.31], [1.25, 10.22, 40.31], [3.32, 10.21, 38.99], [4.86, 13.74, 38.99], [1.72, 13.74, 38.99], [0.18, 10.21, 38.99], [2.82, 7.99, 39.0], [5.36, 8.91, 38.99], [2.82, 12.44, 38.99], [5.35, 11.51, 38.99], [1.25, 10.21, 37.67], [0.64, 6.69, 37.67], [3.78, 10.21, 36.71], [4.4, 13.74, 36.71], [0.18, 13.73, 35.43], [1.7, 10.21, 35.41], [4.85, 10.21, 35.39], [3.31, 13.72, 35.41], [5.96, 11.51, 35.4], [2.21, 12.43, 35.42], [5.95, 8.91, 35.39], [2.21, 8.0, 35.41], [4.42, 13.69, 34.09], [3.75, 10.22, 34.07], [0.65, 13.62, 33.1], [1.23, 10.23, 33.12], [3.25, 10.21, 31.89], [4.85, 13.72, 31.94], [1.69, 13.74, 31.75], [0.16, 10.22, 31.76], [2.84, 7.98, 31.67], [5.3, 8.93, 31.71], [2.83, 12.47, 31.64], [5.3, 11.53, 31.7], [1.28, 10.23, 30.54], [0.52, 6.64, 30.57], [3.71, 3.16, 50.99], [4.47, 6.69, 50.99], [0.13, 6.69, 49.67], [1.76, 3.16, 49.67], [4.86, 3.16, 49.81], [3.32, 6.69, 49.8], [6.01, 4.46, 49.87], [2.18, 5.39, 49.86], [6.01, 1.87, 49.86], [2.17, 0.93, 49.86], [4.37, 6.68, 48.42], [3.81, 3.16, 48.42], [0.63, 6.68, 47.49], [1.27, 3.17, 47.49], [3.32, 3.17, 46.19], [4.86, 6.69, 46.19], [1.73, 6.69, 46.18], [0.17, 3.17, 46.18], [2.82, 0.94, 46.17], [5.36, 1.86, 46.17], [2.82, 5.39, 46.16], [5.36, 4.47, 46.17], [1.25, 3.17, 44.88], [0.64, 13.74, 44.88], [3.78, 3.16, 43.92], [4.4, 6.69, 43.92], [0.17, 6.69, 42.6], [1.72, 3.16, 42.6], [4.86, 3.16, 42.6], [3.32, 6.69, 42.6], [5.96, 4.47, 42.6], [2.22, 5.39, 42.6], [5.96, 1.86, 42.59], [2.21, 0.94, 42.6], [4.4, 6.69, 41.27], [3.78, 3.16, 41.27], [0.64, 6.69, 40.31], [1.25, 3.17, 40.31], [3.32, 3.16, 38.99], [4.86, 6.69, 38.99], [1.72, 6.69, 38.99], [0.18, 3.17, 38.99], [2.82, 0.94, 39.0], [5.36, 1.86, 38.99], [2.82, 5.39, 38.99], [5.35, 4.46, 38.99], [1.25, 3.17, 37.67], [0.64, 13.74, 37.67], [3.78, 3.16, 36.71], [4.4, 6.69, 36.71], [0.18, 6.69, 35.42], [1.74, 3.17, 35.48], [4.89, 3.17, 35.42], [3.31, 6.7, 35.41], [5.98, 4.47, 35.43], [2.22, 5.39, 35.42], [5.98, 1.86, 35.4], [2.22, 0.93, 35.37], [4.41, 6.69, 34.09], [3.78, 3.19, 34.12], [0.68, 6.7, 33.14], [1.29, 3.26, 33.24], [3.28, 3.18, 31.95], [4.89, 6.71, 31.94], [1.7, 6.68, 31.75], [0.15, 3.16, 31.99], [2.79, 0.94, 31.9], [5.38, 1.83, 32.12], [2.86, 5.39, 31.68], [5.33, 4.45, 31.87], [1.24, 3.09, 30.67], [0.55, 13.84, 30.47]], "relaxed_positions_A": [[3.09, 10.64, 7.31], [1.28, 12.25, 6.61], [2.6, 14.03, 8.0], [1.39, 2.27, 7.98], [4.85, 8.98, 8.1], [2.8, 4.18, 9.44], [6.27, 11.3, 8.94], [4.53, 13.42, 9.68], [1.31, 6.49, 9.38], [6.28, 1.44, 10.3], [3.13, 8.46, 10.31], [4.81, 3.67, 11.27], [1.58, 10.67, 11.2], [0.1, 5.78, 11.65], [3.12, 12.71, 11.76], [1.74, 0.75, 12.44], [4.88, 7.8, 12.44], [3.14, 2.86, 13.14], [0.0, 9.91, 13.14], [1.57, 4.9, 13.69], [4.72, 11.95, 13.69], [3.14, 7.08, 14.55], [0.0, 0.04, 14.55], [4.55, 2.15, 15.25], [1.4, 9.2, 15.25], [0.0, 4.26, 15.95], [3.14, 11.31, 15.95], [4.72, 6.45, 16.81], [1.57, 13.5, 16.81], [0.0, 8.49, 17.36], [3.14, 1.44, 17.36], [1.74, 3.55, 18.06], [4.88, 10.6, 18.06], [3.14, 5.66, 18.77], [0.0, 12.71, 18.77], [1.57, 7.7, 19.32], [4.72, 0.65, 19.32], [3.14, 9.89, 20.17], [0.0, 2.84, 20.17], [4.55, 4.95, 20.88], [1.4, 12.0, 20.88], [0.0, 7.07, 21.58], [3.14, 0.02, 21.58], [4.72, 9.25, 22.43], [1.57, 2.21, 22.43], [0.0, 11.29, 22.99], [3.14, 4.24, 22.99], [1.74, 6.37, 23.68], [4.85, 13.36, 23.71], [3.25, 8.4, 24.49], [6.29, 1.34, 24.36], [1.68, 10.5, 24.92], [4.79, 3.43, 24.82], [3.16, 12.71, 25.91], [6.25, 5.68, 25.76], [4.45, 7.64, 26.8], [1.32, 0.65, 26.52], [5.98, 9.95, 26.79], [3.04, 2.85, 26.92], [4.57, 11.87, 28.26], [1.8, 5.22, 27.84], [6.07, 14.06, 28.57], [4.47, 2.04, 29.12], [0.25, 3.52, 28.93], [3.7, 10.22, 51.03], [4.47, 13.74, 51.03], [0.13, 13.74, 49.7], [1.76, 10.22, 49.7], [4.86, 10.22, 49.84], [3.32, 13.74, 49.84], [6.01, 11.51, 49.9], [2.17, 12.45, 49.9], [6.01, 8.92, 49.9], [2.17, 7.99, 49.9], [4.37, 13.74, 48.46], [3.81, 10.22, 48.46], [0.62, 13.74, 47.53], [1.26, 10.22, 47.53], [3.32, 10.22, 46.23], [4.86, 13.74, 46.23], [1.72, 13.74, 46.22], [0.16, 10.22, 46.22], [2.82, 8.0, 46.2], [5.36, 8.92, 46.2], [2.82, 12.44, 46.2], [5.35, 11.52, 46.2], [1.25, 10.22, 44.91], [0.64, 6.7, 44.91], [3.78, 10.22, 43.95], [4.39, 13.75, 43.95], [0.17, 13.74, 42.63], [1.72, 10.22, 42.63], [4.86, 10.22, 42.63], [3.32, 13.75, 42.63], [5.96, 11.52, 42.63], [2.21, 12.44, 42.63], [5.96, 8.92, 42.63], [2.21, 7.99, 42.63], [4.39, 13.75, 41.31], [3.78, 10.22, 41.31], [0.64, 13.74, 40.35], [1.25, 10.22, 40.35], [3.31, 10.22, 39.03], [4.86, 13.74, 39.03], [1.71, 13.74, 39.03], [0.17, 10.22, 39.03], [2.82, 8.0, 39.03], [5.36, 8.92, 39.03], [2.82, 12.44, 39.02], [5.35, 11.52, 39.03], [1.25, 10.22, 37.7], [0.64, 6.7, 37.7], [3.78, 10.22, 36.74], [4.39, 13.75, 36.75], [0.18, 13.74, 35.41], [1.69, 10.22, 35.4], [4.84, 10.22, 35.42], [3.32, 13.73, 35.43], [5.94, 11.52, 35.44], [2.22, 12.44, 35.45], [5.93, 8.92, 35.41], [2.23, 8.0, 35.43], [4.41, 13.69, 34.11], [3.75, 10.23, 34.09], [0.63, 13.62, 33.11], [1.23, 10.23, 33.12], [3.27, 10.24, 31.84], [4.83, 13.77, 31.87], [1.67, 13.76, 31.77], [0.16, 10.24, 31.76], [2.82, 8.01, 31.68], [5.3, 8.95, 31.7], [2.81, 12.49, 31.63], [5.32, 11.55, 31.73], [1.27, 10.25, 30.52], [0.51, 6.7, 30.54], [3.7, 3.17, 51.03], [4.47, 6.7, 51.03], [0.13, 6.69, 49.7], [1.76, 3.17, 49.7], [4.86, 3.17, 49.84], [3.32, 6.69, 49.84], [6.01, 4.47, 49.9], [2.17, 5.4, 49.9], [6.01, 1.88, 49.9], [2.17, 0.94, 49.9], [4.37, 6.69, 48.46], [3.81, 3.17, 48.46], [0.62, 6.69, 47.53], [1.26, 3.17, 47.53], [3.32, 3.17, 46.23], [4.86, 6.7, 46.23], [1.72, 6.7, 46.22], [0.16, 3.17, 46.22], [2.82, 0.95, 46.2], [5.36, 1.87, 46.2], [2.82, 5.39, 46.2], [5.35, 4.47, 46.2], [1.25, 3.17, 44.91], [0.64, 13.74, 44.91], [3.78, 3.17, 43.95], [4.39, 6.7, 43.95], [0.17, 6.7, 42.63], [1.72, 3.17, 42.63], [4.86, 3.17, 42.63], [3.32, 6.7, 42.63], [5.96, 4.47, 42.63], [2.21, 5.4, 42.63], [5.96, 1.87, 42.63], [2.21, 0.95, 42.63], [4.39, 6.7, 41.31], [3.78, 3.17, 41.31], [0.64, 6.69, 40.35], [1.25, 3.17, 40.35], [3.31, 3.17, 39.03], [4.86, 6.7, 39.03], [1.71, 6.7, 39.03], [0.17, 3.17, 39.03], [2.82, 0.95, 39.03], [5.36, 1.87, 39.03], [2.82, 5.4, 39.02], [5.35, 4.47, 39.03], [1.25, 3.17, 37.7], [0.64, 13.74, 37.7], [3.78, 3.17, 36.74], [4.39, 6.7, 36.75], [0.19, 6.7, 35.41], [1.74, 3.17, 35.47], [4.87, 3.18, 35.45], [3.32, 6.7, 35.43], [5.97, 4.48, 35.47], [2.23, 5.41, 35.45], [5.97, 1.87, 35.43], [2.23, 0.94, 35.39], [4.41, 6.7, 34.1], [3.79, 3.21, 34.14], [0.67, 6.71, 33.13], [1.29, 3.33, 33.24], [3.29, 3.19, 31.91], [4.86, 6.72, 31.88], [1.68, 6.71, 31.73], [0.16, 3.18, 31.98], [2.77, 0.95, 31.96], [5.39, 1.86, 32.2], [2.83, 5.42, 31.65], [5.33, 4.47, 31.84], [1.23, 3.06, 30.66], [0.54, 13.89, 30.48]], "largest_force_eV_per_A": 0.034}, "notes_on_the_results": {"warnings": ["ZnSnSb₂'s bare levels, and so the dipole, are those of its partly filled plane, and may be far from a real surface's. So may the line-up, where the crystals hardly bond.", "r²SCAN all but closes ZnSnSb₂'s gap, so its edges are less sure.", "In r²SCAN's narrower gaps the two crystals' bands overlap, so charge that passes between them may make the offsets too small.", "The joined cell has rearranged, moving an atom of Zn in ZnSnSb₂ by 1.3 Å, and another search could end elsewhere.", "Alone, the slab of ZnSnSb₂ has rearranged, moving an atom of Zn by 1.4 Å, much as in the joined cell. Its bare levels are that slab's, and the work is measured against it."]}, "run_times": ["structure search with the learned potential PET-MAD and D3 (208 atoms): 668 s on 16 vCPUs (AMD EPYC).", "r²SCAN+rVV10 potentials and edges of a bulk crystal in our DFT code (8 atoms): 10 s on 16 vCPUs (AMD EPYC).", "HSE06 band edges of a bulk crystal in our DFT code (8 atoms): 34 s on 16 vCPUs (Intel Xeon).", "r²SCAN+rVV10 potentials and edges of a bulk crystal in our DFT code (12 atoms): 6 s on 16 vCPUs (AMD EPYC).", "HSE06 band edges of a bulk crystal in our DFT code (12 atoms): 31 s on 16 vCPUs (AMD EPYC).", "r²SCAN+rVV10 relaxation of a slab in our DFT code, 2 runs (208 atoms): 3,205 to 4,899 s each on 60 vCPUs (Intel Xeon).", "r²SCAN+rVV10 single point of a slab in our DFT code, 2 runs (208 atoms): 914 to 928 s each on 60 vCPUs (Intel Xeon).", "r²SCAN+rVV10 relaxation of a slab in our DFT code, 2 runs (64 atoms): 90 to 192 s each on 16 vCPUs (AMD EPYC, Intel Xeon).", "r²SCAN+rVV10 single point of a slab in our DFT code, 2 runs (64 atoms): 50 to 89 s each on 16 vCPUs (AMD EPYC, Intel Xeon).", "r²SCAN+rVV10 relaxation of a slab in our DFT code (144 atoms): 1,995 s on 16 vCPUs (Intel Xeon).", "r²SCAN+rVV10 single point of a slab in our DFT code (144 atoms): 1,664 s on 16 vCPUs (Intel Xeon)."]}